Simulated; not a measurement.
{"material": "Pnma SrV₂O₆(001) on P-4m2 AlInP₂(100) [zincblende (110)]", "family": "junctions of semiconductors and insulators", "design": {"substrate": "AlInP2", "film": "SrV2O6", "fit": 1}, "method": "One abrupt interface between two stoichiometric slabs in vacuum, at 0 K, with the film strained to the substrate. Indices are on the axes of each space group's standard setting. Each crystal was relaxed beforehand in r²SCAN+rVV10 in VASP. The learned potential PET-MAD ranked its faces and endings, and with D3 chose the arrangement, and but for magnetic metals and some other magnets set the film's thinning and inner displacements and each slab's far face, which DFT holds as they are. r²SCAN+rVV10 in our DFT code (PAW, 480 eV, dipole correction) relaxed up to 6 Å on each side of the interface, and the same atoms of each slab alone, for up to three pairs of endings. The values are those of the pair with the highest work of separation less the cost of its two cuts, which is the potential's less what the bare slabs gain in DFT. Band edges are those of the unstrained bulk crystals in HSE06, plus any spin–orbit shift from r²SCAN in VASP, lined up by the atoms' potentials in each slab's middle, and followed to the interface along any field there.", "check_against_measurements": {"summary": "The valence offsets were compared with published measurements on 103 pairs, whatever face was measured, and the conduction offsets on 40, many of them derived from measured gaps. They were 0.91 and 0.93 eV off (root mean square). Half of the valence offsets were within 0.38 eV, but 19 missed by over 1 eV, and the worst by 3.9 eV. Sorted afterwards, those with a face that is said to be made neutral by a partly filled plane, or with a warning of a field, did no better than predicting no change, and those with a gap of over 6 eV were about 1.2 eV off. The work and the dipole are unchecked. About a fifth of the library was added after this comparison: most of its magnets, ordered alloys and semimetals, every crystal of over 24 atoms, and those with Pr, Nd or a noble gas.", "properties": {"valence offset": {"bar": "missed, with a mean error in a change of 0.92 eV, against a bar of 0.35 and 1.76 for predicting no change", "least_change_taken_as_resolved": "0.95 eV"}, "conduction offset": {"bar": "missed, with a mean error in a change of 0.70 eV, against a bar of 0.35 and 1.42 for predicting no change", "least_change_taken_as_resolved": "0.95 eV"}}}, "warnings": ["Under this face, AlInP₂'s ordered cell has planes with unlike shares of In and Al, where a random alloy's are alike. So its bare levels and the values belong to this ordering and ending, and needn't be the alloy's.", "AlInP₂ is a small ordered cell, which stands for a crystal whose mixed atoms are usually disordered. Its gap and band edges may differ from a random one's by a few tenths of an eV.", "Only those faces of SrV₂O₆ that have small cells were tried, so it may have one of lower energy.", "Nothing tests how far the two crystals would react in time, or whether this interface could be grown. Other faces, endings or oxygen contents can give very different values."], "caution": "Some of these results are doubtful; see the notes after them.", "substrate": {"formula": "AlInP2", "space_group": "P-4m2", "lattice_lengths_A": [4.0, 4.0, 5.688], "face": "(100)", "cells_in_the_ending": 1, "outer_planes_before_relaxing": "AlP, InP at 2.0 Å", "on_the_relaxed_bare_face": "each element's outermost atom lies at a depth of 0.0 Å for P, 0.7 Å for Al and 2.1 Å for In", "hse06_gap_eV": 2.19, "r2scan_rvv10_gap_without_spin_orbit_coupling_eV": 1.84, "spin_orbit_coupling_included": true, "bare_ionisation_energy_eV": 5.95, "bare_electron_affinity_eV": 3.76}, "film": {"formula": "SrV2O6", "space_group": "Pnma", "lattice_lengths_A": [9.663, 3.646, 12.536], "face": "(001)", "cells_in_the_ending": 1, "outer_planes_before_relaxing": "O, VO₂ at 0.7 Å, SrVO at 1.2 Å, O at 2.4 Å", "on_the_relaxed_bare_face": "each element's outermost atom lies at a depth of 0.0 Å for O, 0.6 Å for V and 1.1 Å for Sr", "note": "The lattice lengths are the unstrained crystal's, and the bare levels the strained film's.", "hse06_gap_eV": 4.21, "r2scan_rvv10_gap_without_spin_orbit_coupling_eV": 2.97, "spin_orbit_coupling_included": true, "bare_ionisation_energy_eV": 8.18, "bare_electron_affinity_eV": 3.98}, "fit": "2 cells of SrV₂O₆(001) on 3 of AlInP₂(100), with [010] along [011], in 68.2 Å² and 168 atoms; the film is strained by +1.6% and −4.7% in the plane and +2.4% along its normal", "values": {"valence_offset_eV": -2.92, "conduction_offset_eV": -0.9, "work_of_separation_J_per_m2": 0.92, "shortest_distance_across_A": 1.76, "interface_dipole_eV": -0.68, "alignment": "staggered (type II), with the lower conduction edge in SrV₂O₆ and the higher valence edge in AlInP₂"}, "standard_errors": {}, "definitions": {"valence_offset_eV": "The film's valence edge less the substrate's.", "conduction_offset_eV": "The film's conduction edge less the substrate's.", "work_of_separation_J_per_m2": "The energy to part the interface into two relaxed slabs, with the film still strained.", "shortest_distance_across_A": "The shortest distance between an atom of the substrate and one of the film.", "interface_dipole_eV": "How far joining raises the film's levels against the substrate's, from where a common vacuum level puts them."}, "search": ["the learned potential PET-MAD, with D3's dispersion, relaxed 32 placings of 2 pairs of endings, and has a work of separation of 0.91 J/m² for this one", "AlInP₂ ends, before relaxing and in one cell of its face, in AlP, InP at 2.0 Å", "SrV₂O₆ ends, before relaxing and in one cell of its face, in O, VO₂ at 0.7 Å, SrVO at 1.2 Å, O at 2.4 Å", "AlInP₂'s indices are on its ordered cell's axes, and its (100) is the (110) face of its parent zincblende"], "other_endings": ["in the same DFT with AlInP₂ ending in InP, AlP at 2.0 Å, which ranks 0.57 J/m² behind: valence offset −2.43 eV, conduction offset −0.41 eV, dipole −0.02 eV and work of separation 0.36 J/m², with a bare ionisation energy of 5.78 eV for AlInP₂ and O–P nearest across (its joined cell's furthest atom, of O, moved 0.56 Å)"], "bonding": "shortest distance across 1.76 Å (O–Al, the film's atom first); contacts within 1.17 times their covalent radii and 0.7 Å of both atoms' shortest: O–Al 4.4 per nm² at 1.76–1.89 Å, V–P 2.9 per nm² at 2.30–2.77 Å, Sr–P 1.5 per nm² at 3.11 Å", "structure": {"cell_A": [[4.0, 5.688, 0.0], [-7.999, 5.688, 0.0], [0.0, 0.0, 51.84]], "symbols": "In P Al P In P Al P In P Al P In P Al P In P Al P In P Al P In P Al P In P Al P In P Al P In P Al P In P Al P In P Al P In P Al P In P Al P In P Al P O O V O O Sr V O O O O V Sr O O V O O O O V O O Sr V O O O O V Sr O O V O O O O V O O Sr V O O O O V Sr O O V O O O O V O O Sr V O O O O V Sr O O V O O O O V O O Sr V O O O O V Sr O O V O O O O V O O Sr V O O O O V Sr O O V O O", "substrate_atoms": 60, "positions_from_the_learned_potential_A": [[-4.01, 5.27, 7.4], [-2.0, 9.63, 6.82], [-2.0, 8.51, 8.91], [-4.0, 7.22, 8.96], [-4.0, 5.67, 11.0], [-2.0, 9.79, 10.95], [-2.0, 8.53, 12.96], [-4.0, 7.24, 12.96], [-4.0, 5.69, 14.96], [-2.0, 9.83, 14.96], [-2.0, 8.53, 16.96], [-4.0, 7.24, 16.96], [-4.0, 5.69, 18.96], [-2.0, 9.83, 18.96], [-2.0, 8.57, 21.05], [-3.98, 7.23, 20.98], [-4.01, 5.75, 23.1], [-1.94, 9.82, 23.11], [-1.84, 8.71, 25.37], [-3.95, 7.4, 25.0], [-4.01, 10.95, 7.4], [1.99, 3.94, 6.82], [-6.0, 8.51, 8.91], [-0.0, 1.53, 8.96], [-4.0, 11.36, 11.0], [2.0, 4.11, 10.95], [-6.0, 8.53, 12.96], [0.0, 1.55, 12.96], [0.0, 0.0, 14.96], [2.0, 4.14, 14.96], [-6.0, 8.53, 16.96], [0.0, 1.55, 16.96], [0.0, 0.0, 18.96], [2.0, 4.14, 18.96], [-5.99, 8.49, 20.93], [0.0, 1.52, 20.98], [-3.95, 11.31, 23.01], [1.98, 4.17, 22.85], [-6.03, 8.24, 24.54], [-0.01, 1.42, 25.03], [-0.01, 5.27, 7.4], [-2.0, 3.94, 6.82], [-2.0, 2.82, 8.91], [-0.0, 7.22, 8.96], [0.0, 5.67, 11.0], [-2.0, 4.11, 10.95], [-2.0, 2.84, 12.96], [0.0, 7.24, 12.96], [0.0, 5.69, 14.96], [-2.0, 4.14, 14.96], [-2.0, 2.84, 16.96], [0.0, 7.24, 16.96], [0.0, 5.69, 18.96], [-2.0, 4.14, 18.96], [-2.0, 2.81, 20.92], [-0.02, 7.26, 20.92], [-0.07, 5.63, 22.85], [-2.06, 4.14, 22.85], [-1.92, 2.71, 24.7], [-0.02, 7.25, 24.74], [-5.44, 6.6, 45.02], [-0.21, 0.73, 44.76], [-6.7, 7.48, 44.39], [-0.51, 3.07, 44.47], [-3.18, 2.83, 44.29], [-3.65, 5.3, 43.87], [-1.81, 1.86, 43.97], [-6.55, 7.37, 42.79], [-5.51, 4.49, 42.39], [-1.59, 1.7, 42.34], [-2.49, 4.5, 41.86], [-5.8, 4.7, 40.78], [0.28, 2.49, 40.74], [-7.14, 5.64, 40.56], [-4.48, 5.9, 40.26], [-2.76, 4.69, 40.28], [-4.2, 3.58, 39.94], [-1.55, 3.84, 39.47], [-0.88, 1.15, 38.8], [-6.23, 7.12, 38.29], [-7.67, 6.02, 37.94], [-5.97, 4.81, 37.98], [-3.29, 5.1, 37.74], [-2.74, 2.54, 37.59], [-4.65, 5.99, 37.46], [0.07, 0.49, 36.35], [-0.89, 3.33, 36.03], [-4.88, 6.17, 35.82], [-3.93, 3.33, 35.5], [-0.65, 3.15, 34.4], [-6.74, 5.38, 34.26], [0.71, 2.25, 34.11], [-1.97, 1.96, 33.87], [-3.67, 3.18, 33.91], [-2.23, 4.28, 33.57], [-4.88, 4.0, 33.06], [-5.54, 6.69, 32.38], [-0.21, 0.74, 31.94], [1.23, 1.85, 31.58], [-0.5, 3.08, 31.62], [-3.17, 2.82, 31.22], [-3.76, 5.35, 31.02], [-1.81, 1.87, 31.11], [-6.51, 7.34, 30.01], [-5.59, 4.24, 29.47], [-1.43, 1.64, 29.53], [-2.84, 4.05, 28.68], [-5.84, 4.68, 27.89], [0.24, 2.56, 27.95], [-7.1, 5.74, 27.76], [-4.45, 5.91, 27.74], [-3.04, 4.59, 27.18], [-4.63, 4.05, 26.37], [-2.0, 3.59, 26.21], [-3.44, 9.44, 45.02], [1.79, 3.57, 44.76], [-4.7, 10.33, 44.39], [1.49, 5.91, 44.47], [-1.18, 5.67, 44.29], [-1.65, 8.14, 43.87], [0.19, 4.7, 43.97], [-4.55, 10.22, 42.79], [-3.51, 7.33, 42.39], [0.41, 4.54, 42.34], [-0.49, 7.34, 41.86], [-3.8, 7.55, 40.78], [2.28, 5.33, 40.74], [-5.14, 8.49, 40.56], [-2.48, 8.74, 40.26], [-0.76, 7.54, 40.28], [-2.2, 6.42, 39.94], [0.45, 6.69, 39.47], [1.12, 4.0, 38.8], [-4.23, 9.97, 38.29], [-5.67, 8.87, 37.94], [-3.97, 7.65, 37.98], [-1.29, 7.94, 37.74], [-0.74, 5.38, 37.59], [-2.65, 8.83, 37.46], [2.07, 3.33, 36.35], [1.11, 6.17, 36.03], [-2.88, 9.01, 35.82], [-1.93, 6.17, 35.5], [1.35, 5.99, 34.4], [-4.74, 8.23, 34.26], [2.71, 5.09, 34.11], [0.03, 4.81, 33.87], [-1.67, 6.02, 33.91], [-0.23, 7.12, 33.57], [-2.88, 6.84, 33.06], [-3.54, 9.53, 32.38], [1.79, 3.58, 31.92], [3.23, 4.7, 31.61], [1.48, 5.91, 31.61], [-1.2, 5.66, 31.17], [-1.7, 8.16, 31.25], [0.18, 4.72, 31.08], [-4.47, 10.18, 30.04], [-3.31, 7.5, 29.44], [0.5, 4.49, 29.48], [0.63, 6.96, 27.71], [-3.85, 7.61, 27.86], [2.5, 5.27, 28.05], [-5.25, 8.49, 27.8], [-2.65, 8.83, 27.07], [-0.24, 6.05, 26.7], [-1.98, 6.09, 27.14], [0.64, 4.61, 26.52]], "relaxed_positions_A": [[-4.01, 5.27, 7.4], [-2.0, 9.63, 6.82], [-2.0, 8.51, 8.91], [-4.0, 7.22, 8.96], [-4.0, 5.67, 11.0], [-2.0, 9.79, 10.95], [-2.0, 8.53, 12.96], [-4.0, 7.24, 12.96], [-4.0, 5.69, 14.96], [-2.0, 9.83, 14.96], [-2.0, 8.53, 16.96], [-4.0, 7.24, 16.96], [-4.0, 5.69, 18.96], [-2.0, 9.83, 18.96], [-2.0, 8.58, 21.04], [-3.98, 7.23, 21.01], [-4.03, 5.77, 23.12], [-1.95, 9.81, 23.13], [-1.86, 8.73, 25.37], [-3.96, 7.41, 25.08], [-4.01, 10.95, 7.4], [1.99, 3.94, 6.82], [-6.0, 8.51, 8.91], [-0.0, 1.53, 8.96], [-4.0, 11.36, 11.0], [2.0, 4.11, 10.95], [-6.0, 8.53, 12.96], [0.0, 1.55, 12.96], [0.0, 0.0, 14.96], [2.0, 4.14, 14.96], [-6.0, 8.53, 16.96], [0.0, 1.55, 16.96], [0.0, 0.0, 18.96], [2.0, 4.14, 18.96], [-5.99, 8.5, 20.93], [-0.0, 1.52, 20.99], [-3.95, 11.31, 23.0], [1.97, 4.16, 22.89], [-6.06, 8.25, 24.58], [-0.02, 1.37, 25.08], [-0.01, 5.27, 7.4], [-2.0, 3.94, 6.82], [-2.0, 2.82, 8.91], [-0.0, 7.22, 8.96], [0.0, 5.67, 11.0], [-2.0, 4.11, 10.95], [-2.0, 2.84, 12.96], [0.0, 7.24, 12.96], [0.0, 5.69, 14.96], [-2.0, 4.14, 14.96], [-2.0, 2.84, 16.96], [0.0, 7.24, 16.96], [0.0, 5.69, 18.96], [-2.0, 4.14, 18.96], [-2.0, 2.82, 20.92], [-0.02, 7.26, 20.93], [-0.07, 5.62, 22.84], [-2.07, 4.15, 22.87], [-1.9, 2.7, 24.71], [-0.02, 7.26, 24.74], [-5.42, 6.59, 44.99], [-0.19, 0.72, 44.73], [-6.68, 7.47, 44.37], [-0.49, 3.06, 44.44], [-3.16, 2.82, 44.27], [-3.63, 5.29, 43.84], [-1.8, 1.85, 43.94], [-6.53, 7.36, 42.76], [-5.49, 4.48, 42.37], [-1.57, 1.69, 42.31], [-2.47, 4.49, 41.83], [-5.78, 4.69, 40.75], [0.3, 2.48, 40.71], [-7.12, 5.64, 40.53], [-4.46, 5.89, 40.24], [-2.74, 4.68, 40.26], [-4.18, 3.57, 39.92], [-1.53, 3.84, 39.45], [-0.86, 1.14, 38.77], [-6.21, 7.11, 38.26], [-7.65, 6.02, 37.92], [-5.95, 4.8, 37.95], [-3.27, 5.09, 37.72], [-2.72, 2.53, 37.57], [-4.63, 5.98, 37.43], [0.09, 0.48, 36.33], [-0.87, 3.32, 36.0], [-4.87, 6.16, 35.8], [-3.91, 3.32, 35.47], [-0.63, 3.14, 34.37], [-6.72, 5.37, 34.23], [0.73, 2.24, 34.09], [-1.95, 1.95, 33.85], [-3.65, 3.17, 33.88], [-2.21, 4.27, 33.54], [-4.86, 3.99, 33.03], [-5.53, 6.68, 32.35], [-0.18, 0.73, 31.92], [1.25, 1.85, 31.56], [-0.48, 3.07, 31.61], [-3.15, 2.83, 31.22], [-3.78, 5.38, 30.84], [-1.8, 1.86, 31.11], [-6.49, 7.34, 29.99], [-5.62, 4.22, 29.48], [-1.45, 1.63, 29.53], [-2.81, 4.04, 28.7], [-5.84, 4.7, 27.9], [0.21, 2.59, 27.93], [-7.08, 5.78, 27.79], [-4.44, 5.9, 27.84], [-3.02, 4.58, 27.19], [-4.64, 4.08, 26.39], [-1.99, 3.57, 26.24], [-3.42, 9.44, 44.99], [1.81, 3.57, 44.73], [-4.68, 10.32, 44.37], [1.51, 5.9, 44.44], [-1.16, 5.66, 44.27], [-1.63, 8.13, 43.84], [0.2, 4.7, 43.94], [-4.53, 10.21, 42.76], [-3.49, 7.32, 42.37], [0.43, 4.53, 42.31], [-0.47, 7.33, 41.83], [-3.78, 7.54, 40.75], [2.3, 5.32, 40.71], [-5.12, 8.48, 40.53], [-2.46, 8.73, 40.24], [-0.74, 7.53, 40.26], [-2.18, 6.41, 39.92], [0.47, 6.68, 39.45], [1.14, 3.99, 38.77], [-4.21, 9.96, 38.26], [-5.65, 8.86, 37.92], [-3.95, 7.64, 37.95], [-1.27, 7.93, 37.72], [-0.72, 5.37, 37.57], [-2.63, 8.83, 37.43], [2.09, 3.32, 36.33], [1.13, 6.16, 36.0], [-2.87, 9.0, 35.8], [-1.91, 6.16, 35.47], [1.37, 5.98, 34.37], [-4.72, 8.22, 34.23], [2.73, 5.08, 34.09], [0.05, 4.8, 33.85], [-1.66, 6.01, 33.88], [-0.21, 7.11, 33.54], [-2.86, 6.83, 33.03], [-3.53, 9.52, 32.35], [1.82, 3.57, 31.9], [3.25, 4.69, 31.58], [1.5, 5.91, 31.62], [-1.19, 5.64, 31.18], [-1.69, 8.15, 31.2], [0.19, 4.72, 31.08], [-4.48, 10.18, 30.01], [-3.26, 7.51, 29.41], [0.51, 4.52, 29.48], [0.64, 6.93, 27.69], [-3.87, 7.63, 27.84], [2.54, 5.27, 27.94], [-5.29, 8.49, 27.8], [-2.68, 8.88, 27.07], [-0.23, 6.03, 26.67], [-1.97, 6.07, 27.12], [0.66, 4.59, 26.49]], "largest_force_eV_per_A": 0.076}, "notes_on_the_results": {"warnings": ["The joined cell has rearranged, moving an atom of O in SrV₂O₆ by 2.1 Å, and another search could end elsewhere."]}, "run_times": ["structure search with the learned potential PET-MAD and D3 (168 atoms): 452 s on 16 vCPUs (AMD EPYC).", "r²SCAN+rVV10 potentials and edges of a bulk crystal in our DFT code, 2 runs (4 to 36 atoms): 5 to 26 s each on 16 vCPUs (AMD EPYC, Intel Xeon).", "HSE06 band edges of a bulk crystal in our DFT code (4 atoms): 7 s on 16 vCPUs (AMD EPYC).", "HSE06 band edges of a bulk crystal in our DFT code (36 atoms): 17 s on 60 vCPUs (AMD EPYC).", "r²SCAN+rVV10 relaxation of a slab in our DFT code, 6 runs (60 to 168 atoms): 26 to 1,170 s each on 16 vCPUs (AMD EPYC, Intel Xeon).", "r²SCAN+rVV10 single point of a slab in our DFT code, 5 runs (60 to 168 atoms): 24 to 200 s each on 16 vCPUs (AMD EPYC)."]}